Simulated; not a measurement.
{"property": "ideal shear strength", "host": "ZrO2", "host_structure": "baddeleyite", "load": "shear on (1 1 0) along [0 0 -1]", "series": ["Ideal strengths of baddeleyite ZrO2", "The ideal strength of baddeleyite crystals in shear on (1 1 0) along [0 0 -1]"], "definition": "The crystal's (1 1 0) planes, whose normal is z, are sheared evenly towards [0 0 -1], which is x, with its atoms and the other five stresses relaxed. The ideal strength is the first peak of the true stress against the engineering strain, along a path that keeps the cell's periodicity and the symmetry that the load leaves. It is an upper bound for a crystal with no defects, and real ones usually fail far below it.", "method": "r²SCAN, PBEsol and RPBE each relaxed the crystal and followed its own path, in VASP 6.6.1 (a patched build), in a cell of 12 atoms with 128 k-points and Gaussian smearing of 0.07 eV. All values are from plane waves to 600 eV and the PAW datasets Zr_sv_GW and O_GW_new. Stresses were corrected for the basis's Pulay stress. An optimiser of ours relaxed whatever the load's symmetry leaves free, until what was left should change the stress by about 1% or 0.02 GPa, though a point, even the peak, can be some 6% high where the crystal is about to give way. The highest point was then nudged, within that symmetry, and relaxed again more tightly. A fall of under 2% or 0.03 GPa isn't counted as a peak. The peak is the highest calculated point, so its strain can be off by half a step, and its stress can be about 2% low. HSE06 is a single point at r²SCAN's peak, on 20 k-points. Its stress is the slope of its energy along that path, with r²SCAN's change to the finer mesh added, so it only estimates its own peak. The runs had no spin. r²SCAN's path was tested near its highest stress, and further back if it was unstable there. The test took the phonons by finite displacements (Phonopy), at Γ alone, and long waves in every direction from the elastic constants under that stress. It misses instabilities at other wavevectors, and any that has healed by that strain. Wavevectors are in the conventional cell's reciprocal vectors. Gaps are those on the k-mesh. There is no spin–orbit coupling, zero-point motion or temperature.", "known_errors": "On the cases calculated so far, the main method missed its check against published measurements, most of them taken from abstracts or at second hand: a crystal's lowest limit in shear differed from the stress at an indenter's first pop-in by 38% (1.9 GPa) at the median of 22 crystals, and was the higher in 12, and the order was right in 83% of the pairs whose measurements differ by over 30%. In a sample of cases, a finer k-mesh with less smearing moved most peaks by under 1%, but several metals' by up to 7%. Where a curve pauses, the mesh can also decide whether that pause counts as the first peak, and so change the value severalfold. Single points in a second code, our DFT code, on the same structures gave most peak stresses within 2%, and all over 1 GPa within 6%. Where PBEsol's peak was estimated in the same way as HSE06's, as a test, it missed that functional's own by 1% at the median, but by over 10% in a few cases.", "peak_stress_GPa": {"r2SCAN": 7.2, "PBEsol": 7.23, "RPBE": 3.51, "HSE06": 6.79}, "agreement": "The methods span 3.72 GPa, or 60% of their mean size.", "strain_at_the_peak_percent": {"r2SCAN": 11.0, "PBEsol": 11.2, "RPBE": 7.0}, "how_the_path_ends": {"r2SCAN, PBEsol and RPBE": "The stress passes through a smooth peak."}, "earlier_instability": "In r²SCAN no tested phonon or long wave is clearly unstable at a strain of 10.5%, where the stress is 99% of its highest.", "peak_stress_over_modulus_under_this_load_r2SCAN": 0.09, "unstrained_crystal": {"space_group": "P2_1/c (14)", "conventional_cell_to_which_the_indices_refer": {"r2SCAN": {"a_ang": 5.154, "b_ang": 5.225, "c_ang": 5.331, "beta": 99.4}, "PBEsol": {"a_ang": 5.13, "b_ang": 5.212, "c_ang": 5.297, "beta": 99.61}, "RPBE": {"a_ang": 5.229, "b_ang": 5.27, "c_ang": 5.431, "beta": 99.72}}, "modulus_under_this_load_from_the_elastic_constants_r2SCAN_GPa": 80, "the_same_from_a_parabola_through_the_path's_first_three_points_r2SCAN_GPa": 80, "structure_r2SCAN": {"cell_ang": [[0.842, -3.546, 3.644], [0.0, 3.745, 3.644], [-5.331, 0.0, 0.0]], "atoms_ang": ["Zr -0.886 -0.822 1.159", "Zr -0.938 -0.538 4.613", "Zr -3.603 1.020 6.129", "Zr -3.551 0.736 2.675", "O -1.781 1.002 1.463", "O -0.043 -0.184 6.428", "O -2.708 -0.804 5.825", "O -4.446 0.382 0.860", "O -2.169 1.241 4.398", "O 0.345 -0.988 2.943", "O -2.320 -1.042 2.890", "O -4.834 1.187 4.346"]}}, "path_r2SCAN": {"columns": ["strain_percent", "stress_GPa", "energy_meV_per_atom", "volume_change_percent", "strain_along_z_percent", "the_Zr–O_bond_that_stretches_most_ang", "gap_eV"], "rows": ["0.0 | 0.0 | 0.0 | 0.0 | 0.0 | 2.266 | 4.14", "1.4 | 1.11 | 0.6 | 0.1 | 0.0 | 2.284 | 4.12", "3.5 | 2.73 | 3.6 | 0.3 | -0.1 | 2.314 | 4.1", "7.0 | 5.3 | 14.0 | 0.6 | -0.1 | 2.378 | 4.03", "8.8 | 6.42 | 21.6 | 0.9 | -0.2 | 2.423 | 4.0", "10.5 | 7.14 | 30.4 | 1.3 | -0.1 | 2.501 | 4.0", "11.0 | 7.2 | 32.8 | 1.4 | -0.1 | 2.533 | 4.03", "11.4 | 7.17 | 34.9 | 1.6 | -0.1 | 2.566 | 4.06", "11.8 | 7.0 | 37.1 | 1.8 | 0.0 | 2.61 | 4.11", "12.2 | 6.26 | 39.1 | 2.3 | 0.1 | 2.703 | 4.26"]}, "tests_of_stability_r2SCAN": {"columns": ["strain_percent", "lowest_phonon", "stiffness_of_the_softest_long_wave_GPa"], "rows": ["10.5 | 2.78 THz at Γ | 17.0"]}, "path_PBEsol_strain_percent_and_stress_GPa": "0.0 0.0; 1.4 1.07; 3.5 2.66; 7.0 5.18; 8.8 6.26; 10.5 7.1; 11.2 7.23; 12.2 7.0", "path_RPBE_strain_percent_and_stress_GPa": "0.0 -0.01; 1.4 0.87; 3.5 2.11; 5.2 2.98; 6.1 3.31; 7.0 3.51; 7.9 3.39; 8.8 2.67; 10.5 1.26", "at_the_highest_stress_r2SCAN": {"space_group": "P-1 (2)", "stresses_xx_yy_zz_yz_xz_xy_GPa_tension_positive": [0.0, 0.0, 0.0, 0.0, 7.2, 0.0], "bonds_in_the_cell_with_their_lengths_unstrained_and_here_ang": ["2 Zr–O: 2.27 to 2.53", "1 O–O: 2.59 to 2.64", "2 Zr–O: 2.17 to 2.21", "2 Zr–O: 2.05 to 2.08", "2 Zr–O: 2.07 to 2.09", "2 Zr–O: 2.15 to 2.17", "2 Zr–O: 2.05 to 2.06", "8 more sets", "2 Zr–O: 2.15 to 2.12", "2 Zr–O: 2.16 to 2.07", "2 Zr–O: 2.26 to 2.16"], "structure": {"cell_ang": [[1.247, -3.626, 3.641], [0.402, 3.715, 3.641], [-5.376, 0.0, 0.0]], "atoms_ang": ["Zr -0.747 -0.872 1.177", "Zr -0.397 -0.595 4.697", "Zr -2.980 0.960 6.104", "Zr -3.330 0.683 2.584", "O -1.684 0.975 1.361", "O 0.721 -0.375 6.418", "O -2.043 -0.887 5.921", "O -4.448 0.464 0.863", "O -1.644 1.149 4.417", "O 0.631 -1.031 2.899", "O -2.083 -1.061 2.864", "O -4.358 1.120 4.382"]}}, "gaps_there_on_HSE06's_mesh_eV": {"HSE06": 5.26, "r2SCAN": 4.18}, "run_times": ["r²SCAN relaxation of the crystal, in VASP (12 atoms): 564 s on 32 vCPUs (AMD EPYC).", "r²SCAN relaxations along the path, in VASP, 3 runs (12 atoms): 334 to 1,809 s each on 32 vCPUs (AMD EPYC, Intel Xeon).", "HSE06 single point at the peak, in VASP (12 atoms): 941 s on 32 vCPUs (AMD EPYC).", "r²SCAN single point at the peak, in VASP (12 atoms): 39 s on 32 vCPUs (AMD EPYC).", "r²SCAN phonons and stiffness of the unstrained crystal, in VASP (24 atoms): 2,912 s on 32 vCPUs (AMD EPYC).", "r²SCAN phonons and stiffness of the strained crystal, in VASP (12 atoms): 1,732 s on 32 vCPUs (AMD EPYC).", "PBEsol relaxation of the crystal, in VASP (12 atoms): 234 s on 32 vCPUs (Intel Xeon).", "PBEsol relaxations along the path, in VASP, 2 runs (12 atoms): 435 to 1,404 s each on 32 vCPUs (AMD EPYC).", "RPBE relaxation of the crystal, in VASP (12 atoms): 191 s on 32 vCPUs (Intel Xeon).", "RPBE relaxations along the path, in VASP, 2 runs (12 atoms): 574 to 1,274 s each on 32 vCPUs (AMD EPYC, Intel Xeon)."]}